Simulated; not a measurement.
{"series": "Ta at the Σ3 (112)[1-10] symmetric tilt boundary of bcc metals", "what_changes": "the host", "about": "These values are gathered from the members' own records, and the series may have further members that aren't given here. A pair of members is compared in the methods that have both. The methods disagree on it if two put it in opposite orders, each by more than any stated margin, and it's otherwise too close to tell if one is within that margin. Signs are counted likewise. A percentage is null where the mean size is within the margin. Agreement between methods doesn't show that they're right.", "quantities": [{"quantity": "segregation energy, in eV: the guest's lowest form at the boundary less its lowest in the bulk, so negative where it's bound", "methods_and_checks": ["r²SCAN relaxations, from a learned potential's search, with the other methods as single points on those structures, scaled to their own lattices. They're at 0 K, with one guest in a small periodic cell. In our tests on 14 cases in metals, twice the area moved the lowest segregation energy by 0.04 eV on average (6% of the mean size, and at most 0.20 eV), and the change in the work of separation by 0.05 eV on average (5% of the mean size, and at most 0.39 eV). Harder searches on other potentials found a form over 0.05 eV lower, in the bulk or at the boundary, in none of 40 random cases, and on the faces in 1 of 40. This sort missed its lab check, of segregation energies in metals. Differences between guests' enthalpies in one metal were off by 0.43 eV, or 139% of their measured size. The median of three of our higher-energy boundaries stood for a polycrystal. Ours is the lowest site's energy at 0 K, while a measurement is made hot, and averages over many sites."], "members": [{"member": "Mo", "r²SCAN": 0.03, "PBEsol": 0.04, "RPBE": 0.03}, {"member": "W", "r²SCAN": 0.02, "PBEsol": 0.04, "RPBE": 0.03}], "agreement": {"margin": 0.05, "all methods": {"on_each_member's_sign": {"agree": 0, "disagree": 0, "too_close_to_tell": 2}, "on_each_pair's_order": {"agree": 0, "disagree": 0, "too_close_to_tell": 1}}, "PBEsol against r²SCAN": {"on_each_member's_sign": {"agree": 0, "disagree": 0, "too_close_to_tell": 2}, "on_each_pair's_order": {"agree": 0, "disagree": 0, "too_close_to_tell": 1}, "mean_difference": 0.015, "mean_absolute_difference_as_percent_of_the_mean_size": null, "mean_absolute_difference_in_changes_between_members_as_percent_of_their_mean_size": null}, "RPBE against r²SCAN": {"on_each_member's_sign": {"agree": 0, "disagree": 0, "too_close_to_tell": 2}, "on_each_pair's_order": {"agree": 0, "disagree": 0, "too_close_to_tell": 1}, "mean_difference": 0.005, "mean_absolute_difference_as_percent_of_the_mean_size": null, "mean_absolute_difference_in_changes_between_members_as_percent_of_their_mean_size": null}}}, {"quantity": "change in the ideal work of separation, in eV for each guest, when the boundary is parted into two free faces, with the guest in its lowest form on or just under either face", "methods_and_checks": ["r²SCAN relaxations, from a learned potential's search, with the other methods as single points on those structures, scaled to their own lattices. They're at 0 K, with one guest in a small periodic cell. In our tests on 14 cases in metals, twice the area moved the lowest segregation energy by 0.04 eV on average (6% of the mean size, and at most 0.20 eV), and the change in the work of separation by 0.05 eV on average (5% of the mean size, and at most 0.39 eV). Harder searches on other potentials found a form over 0.05 eV lower, in the bulk or at the boundary, in none of 40 random cases, and on the faces in 1 of 40. This sort passed its lab check, of the sign of a guest's effect on cohesion in metals. Most of those measurements are loose, and the size of the change is unchecked."], "members": [{"member": "Mo", "r²SCAN": -0.01, "PBEsol": -0.03, "RPBE": -0.01}, {"member": "W", "r²SCAN": -0.14, "PBEsol": -0.17, "RPBE": -0.12}], "agreement": {"margin": 0.05, "all methods": {"on_each_member's_sign": {"agree": 1, "disagree": 0, "too_close_to_tell": 1}, "on_each_pair's_order": {"agree": 1, "disagree": 0}}, "PBEsol against r²SCAN": {"on_each_member's_sign": {"agree": 1, "disagree": 0, "too_close_to_tell": 1}, "on_each_pair's_order": {"agree": 1, "disagree": 0}, "mean_difference": -0.025, "mean_absolute_difference_as_percent_of_the_mean_size": 33.3, "mean_absolute_difference_in_changes_between_members_as_percent_of_their_mean_size": 7.7}, "RPBE against r²SCAN": {"on_each_member's_sign": {"agree": 1, "disagree": 0, "too_close_to_tell": 1}, "on_each_pair's_order": {"agree": 1, "disagree": 0}, "mean_difference": 0.01, "mean_absolute_difference_as_percent_of_the_mean_size": 13.3, "mean_absolute_difference_in_changes_between_members_as_percent_of_their_mean_size": 15.4}}}]}